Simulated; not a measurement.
{"formula": "Ni6Ga8Si", "space_group": "R-3", "property": "orbital make-up of the electronic states", "method": {"name": "r²SCAN, with Löwdin's projections of the states", "program": "our DFT code", "known_error": "In our tests on 61 crystals, our DFT code and VASP agreed within 0.05 eV on a centre and 1 point on a share nine times in ten, but another choice of orbitals often changes a share by 10 to 60% of itself, and typically moves a centre by 0.1 eV, or by 0.3 for an early metal's d and 0.7 for a metal's p."}, "notes": ["Our DFT code projects the states on free atoms' orbitals, made orthogonal by Löwdin's method, and our own script averages over energy, so counts and shares are approximate.", "A shell's centre is the mean energy of the middle 80% of its filled states, over all its element's atoms, and its marks are the means around their 10% and 90% points. Its count includes its share of the bonds, so a formally empty shell has one too.", "Energies are from the Fermi level, and states are counted down to −12 eV, or −17 for Ga 4s, Ga 4p and Si 3p. A shell may have gaps between its marks, so its centre is a mean and needn't be a level. Weight in a distant band can pull a mark far out, and the centre too.", "Densities of states are of both spins, and are converged to about 5%, except beside narrow peaks and in dips. Those at the Fermi level are averaged over about 0.1 eV, so beside a steep edge they take in its tail.", "The rest of the states lies in shells that aren't named, such as most elements' outer s, or in no orbital, as between the atoms. Most metals' empty p shells aren't projected on, so their neighbours' counts and shares take in part of that weight."], "structure": {"cell": {"a": 6.904, "c": 14.599}, "sites": [["Ni", "18f", -0.0007, 0.3235, 0.9531], ["Ga", "6c", 0, 0, 0.3334], ["Ga", "18f", 0.0009, 0.6646, 0.8797], ["Si", "3a", 0, 0, 0]], "relaxed_in": "r²SCAN", "starting_structure": "a guess, made by putting other elements into another crystal's structure, and relaxing or resizing it with learned potentials"}, "values": {"filled_shells": {"Ni 3d": {"electrons_per_atom": 8.9, "centre_eV": -2.48, "lower_mark_eV": -4.3, "upper_mark_eV": -1.3}, "Ga 4s": {"electrons_per_atom": 1.1, "centre_eV": -7.38, "lower_mark_eV": -10.6, "upper_mark_eV": -3.5}, "Ga 4p": {"electrons_per_atom": 2.3, "centre_eV": -4.37, "lower_mark_eV": -9.3, "upper_mark_eV": -1.1}, "Si 3p": {"electrons_per_atom": 2.8, "centre_eV": -4.73, "lower_mark_eV": -8.5, "upper_mark_eV": -1.3}}, "states_at_the_fermi_level_per_eV_per_atom": 0.23, "mean_states_per_eV_per_atom_in_ranges_from_the_fermi_level": {"−1.5 to 0 eV": 0.49, "−0.3 to 0 eV": 0.27, "0 to 0.3 eV": 0.23, "0 to 1.5 eV": 0.27}, "shares_at_the_fermi_level_percent": {"Ni 3d": 49, "Ga 4p": 33, "Ga 4s": 6, "Si 3p": 6, "the rest": 7}, "states_at_the_fermi_level_per_eV_per_atom_of_its_element": {"Ni 3d": 0.28, "Ga 4s": 0.027, "Ga 4p": 0.14, "Si 3p": 0.2}}, "ground_state": {"method": "r²SCAN", "program": "our DFT code", "energy_above_hull_meV_per_atom": 0, "magnetic_order": "none"}, "notes_on_the_results": {"notes": ["Within 1.5 eV of the Fermi level the density of states, per eV and atom and averaged over about 0.1 eV, is highest (0.91) at −1.20 eV. Within 1.5 eV of the Fermi level it is lowest (0.21) at +0.60 eV."]}, "run_times": {"this_property": ["Our DFT code, r²SCAN single point with density of states (15 atoms, 7×7×7 k-mesh, 12×12×12 k-mesh for the density of states): 54 s on 16 vCPUs (AMD EPYC)."]}}